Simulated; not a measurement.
{"series": "added F, on bare CoSi₂(111), ending in a Si–Co–Si trilayer", "what_changes": "the coverage", "about": "These values are gathered from the members' own records, and the series may have further members that aren't given here. A pair of members is compared in the methods that have both. The methods disagree on it if two put it in opposite orders, each by more than any stated margin, and it's otherwise too close to tell if one is within that margin. Signs are counted likewise. A percentage is null where the mean size is within the margin. Agreement between methods doesn't show that they're right.", "quantities": [{"quantity": "the mean energy of 1/2 F₂(g) → F(surface), in eV", "methods_and_checks": ["r²SCAN+rVV10, on the lowest structures that a search on learned potentials and DFT's relaxations found. A mean or a change counts from the starting surface. RPBE and rev-vdW-DF2 are single points on the r²SCAN+rVV10 structures and lattice, and of those only rev-vdW-DF2 has dispersion. The cell keeps the untreated lattice, so a modified layer can be strained. Energies have no zero-point, thermal or spin–orbit terms, and none is a barrier. These values haven't been checked against measurements."], "members": [{"member": "0.9 per nm², or 1/9 for each (1×1) cell of the unreconstructed face", "note": "The added atoms lie on the surface, and break none of its back bonds.", "r²SCAN+rVV10": -4.08, "RPBE": -3.45, "rev-vdW-DF2": -3.76}, {"member": "3.6 per nm², or 4/9 for each (1×1) cell of the unreconstructed face", "note": "The added atoms lie on the surface, and break none of its back bonds.", "r²SCAN+rVV10": -4.34, "RPBE": -3.67, "rev-vdW-DF2": -3.96}, {"member": "8.2 per nm², or 1 for each (1×1) cell of the unreconstructed face", "note": "The added atoms lie on the surface, and break none of its back bonds.", "r²SCAN+rVV10": -4.45, "RPBE": -3.84, "rev-vdW-DF2": -4.11}, {"member": "12.8 per nm², or 14/9 for each (1×1) cell of the unreconstructed face", "note": "Back bonds broken in the cell: 12. Added atoms that lie beneath a neighbour: 0. Atoms other than H, N, O, S and halogens that lie over 1.2 Å from the starting places that they best match: 3 Co (up to 2.7 Å) and 3 Si (up to 1.7 Å). New bonds among the surface's own atoms: 12 Co–Si.", "r²SCAN+rVV10": -4.29, "RPBE": -3.73, "rev-vdW-DF2": -4.01}, {"member": "16.4 per nm², or 2 for each (1×1) cell of the unreconstructed face", "note": "Back bonds broken in the cell: 16. Added atoms that lie beneath a neighbour: 0. Atoms other than H, N, O, S and halogens that lie over 1.2 Å from the starting places that they best match: 3 Co (up to 2.7 Å) and 6 Si (up to 2.3 Å; 1 lifted by over 1.5 Å, and at most 1.6). With so many moved, another matching of the atoms could give far fewer broken and new bonds. New bonds among the surface's own atoms: 12 Co–Si. Its own record lists a doubt.", "r²SCAN+rVV10": -4.19, "RPBE": -3.63, "rev-vdW-DF2": -3.92}, {"member": "24.6 per nm², or 3 for each (1×1) cell of the unreconstructed face", "note": "Back bonds broken in the cell: 33. Added atoms that lie beneath a neighbour: 3. Atoms other than H, N, O, S and halogens that lie over 1.2 Å from the starting places that they best match: 9 Co (up to 2.8 Å) and 9 Si (up to 2.9 Å; 6 lifted by over 1.5 Å, and at most 1.8). With so many moved, another matching of the atoms could give far fewer broken and new bonds. New bonds among the surface's own atoms: 30 Co–Si.", "r²SCAN+rVV10": -4.08, "RPBE": -3.49, "rev-vdW-DF2": -3.83}], "agreement": {"margin": 0.03, "all methods": {"on_each_member's_sign": {"agree": 6, "disagree": 0}, "on_each_pair's_order": {"agree": 13, "disagree": 1, "too_close_to_tell": 1}}, "RPBE against r²SCAN+rVV10": {"on_each_member's_sign": {"agree": 6, "disagree": 0}, "on_each_pair's_order": {"agree": 13, "disagree": 1, "too_close_to_tell": 1}, "mean_difference": 0.603, "mean_absolute_difference_as_percent_of_the_mean_size": 14.2, "mean_absolute_difference_in_changes_between_members_as_percent_of_their_mean_size": 28.6}, "rev-vdW-DF2 against r²SCAN+rVV10": {"on_each_member's_sign": {"agree": 6, "disagree": 0}, "on_each_pair's_order": {"agree": 13, "disagree": 1, "too_close_to_tell": 1}, "mean_difference": 0.307, "mean_absolute_difference_as_percent_of_the_mean_size": 7.2, "mean_absolute_difference_in_changes_between_members_as_percent_of_their_mean_size": 33.0}}}, {"quantity": "the change of the work function, in eV", "methods_and_checks": [{"for": ["0.9 per nm², or 1/9 for each (1×1) cell of the unreconstructed face", "3.6 per nm², or 4/9 for each (1×1) cell of the unreconstructed face", "8.2 per nm², or 1 for each (1×1) cell of the unreconstructed face"], "about": "r²SCAN+rVV10, on the lowest structures that a search on learned potentials and DFT's relaxations found. A mean or a change counts from the starting surface. RPBE and rev-vdW-DF2 are single points on the r²SCAN+rVV10 structures and lattice, and of those only rev-vdW-DF2 has dispersion. The cell keeps the untreated lattice, so a modified layer can be strained. Energies have no zero-point, thermal or spin–orbit terms, and none is a barrier. These values haven't been checked against measurements."}, {"for": ["12.8 per nm², or 14/9 for each (1×1) cell of the unreconstructed face", "16.4 per nm², or 2 for each (1×1) cell of the unreconstructed face", "24.6 per nm², or 3 for each (1×1) cell of the unreconstructed face"], "about": "r²SCAN+rVV10, on the lowest structures that a search on learned potentials and DFT's relaxations found. A mean or a change counts from the starting surface. RPBE and rev-vdW-DF2 are single points on the r²SCAN+rVV10 structures and lattice, and of those only rev-vdW-DF2 has dispersion. The cell keeps the untreated lattice, so a modified layer can be strained. Energies have no zero-point, thermal or spin–orbit terms, and none is a barrier. These values haven't been checked against measurements. A rebuilt layer's shift of levels depends on the structure that its search ended in, which all the methods share. In 76 such layers a second search moved it by a mean 22% (0.24 eV) in r²SCAN+rVV10, and by up to 2 eV, with a change of sign. It moved 78 plain overlayers' shifts by a mean 4%, and seven of those by 0.05 to 0.5 eV."}], "members": [{"member": "0.9 per nm², or 1/9 for each (1×1) cell of the unreconstructed face", "r²SCAN+rVV10": 0.13, "RPBE": 0.14, "rev-vdW-DF2": 0.15}, {"member": "3.6 per nm², or 4/9 for each (1×1) cell of the unreconstructed face", "r²SCAN+rVV10": 0.53, "RPBE": 0.54, "rev-vdW-DF2": 0.56}, {"member": "8.2 per nm², or 1 for each (1×1) cell of the unreconstructed face", "r²SCAN+rVV10": 1.61, "RPBE": 1.57, "rev-vdW-DF2": 1.59}, {"member": "12.8 per nm², or 14/9 for each (1×1) cell of the unreconstructed face", "r²SCAN+rVV10": 1.46, "RPBE": 1.46, "rev-vdW-DF2": 1.5}, {"member": "16.4 per nm², or 2 for each (1×1) cell of the unreconstructed face", "note": "Its own record lists a doubt.", "r²SCAN+rVV10": 1.23, "RPBE": 1.24, "rev-vdW-DF2": 1.29}, {"member": "24.6 per nm², or 3 for each (1×1) cell of the unreconstructed face", "r²SCAN+rVV10": 1.72, "RPBE": 1.69, "rev-vdW-DF2": 1.73}], "agreement": {"margin": 0.03, "all methods": {"on_each_member's_sign": {"agree": 6, "disagree": 0}, "on_each_pair's_order": {"agree": 15, "disagree": 0}}, "RPBE against r²SCAN+rVV10": {"on_each_member's_sign": {"agree": 6, "disagree": 0}, "on_each_pair's_order": {"agree": 15, "disagree": 0}, "mean_difference": -0.00667, "mean_absolute_difference_as_percent_of_the_mean_size": 1.5, "mean_absolute_difference_in_changes_between_members_as_percent_of_their_mean_size": 3.3}, "rev-vdW-DF2 against r²SCAN+rVV10": {"on_each_member's_sign": {"agree": 6, "disagree": 0}, "on_each_pair's_order": {"agree": 15, "disagree": 0}, "mean_difference": 0.0233, "mean_absolute_difference_as_percent_of_the_mean_size": 2.7, "mean_absolute_difference_in_changes_between_members_as_percent_of_their_mean_size": 4.4}}}, {"quantity": "the energy to take off CoF₃(g), in eV", "methods_and_checks": ["r²SCAN+rVV10. Each value is one local removal from the lowest structure that a search found, with ligands from within 5 Å. What stays behind was only relaxed, so a value is an upper bound, and can jump by several eV between members with the atom that was within reach and how well its hole heals. All the methods share those structures, so their agreement doesn't make such a jump a trend in etching. None has been checked against a measurement. RPBE and rev-vdW-DF2 are single points on the r²SCAN+rVV10 structures and lattice, and of those only rev-vdW-DF2 has dispersion. The cell keeps the untreated lattice, so a modified layer can be strained. Energies have no zero-point, thermal or spin–orbit terms, and none is a barrier."], "members": [{"member": "3.6 per nm², or 4/9 for each (1×1) cell of the unreconstructed face", "note": "Bonds cut: 7 Co–Si and 3 Si–F. It had none of its 3 ligands, and took 3 from other atoms.", "r²SCAN+rVV10": 8.1, "RPBE": 6.59, "rev-vdW-DF2": 7.91}, {"member": "8.2 per nm², or 1 for each (1×1) cell of the unreconstructed face", "note": "Bonds cut: 7 Co–Si and 3 Si–F. It had none of its 3 ligands, and took 3 from other atoms.", "r²SCAN+rVV10": 9.46, "RPBE": 7.99, "rev-vdW-DF2": 9.15}, {"member": "12.8 per nm², or 14/9 for each (1×1) cell of the unreconstructed face", "note": "Bonds cut: 7 Co–Si and 3 Si–F. It had none of its 3 ligands, and took 3 from other atoms.", "r²SCAN+rVV10": 7.3, "RPBE": 5.62, "rev-vdW-DF2": 7.41}, {"member": "16.4 per nm², or 2 for each (1×1) cell of the unreconstructed face", "note": "Bonds cut: 3 Si–F, 4 Co–Si and 1 Co–F. It had 2 of its 3 ligands, but by the net change it left 1 of those behind, and took 2 from other atoms. Its own record lists a doubt.", "r²SCAN+rVV10": 6.66, "RPBE": 4.5, "rev-vdW-DF2": 6.58}, {"member": "24.6 per nm², or 3 for each (1×1) cell of the unreconstructed face", "note": "Bonds cut: 3 Si–F and 7 Co–Si. It had none of its 3 ligands, and took 3 from other atoms.", "r²SCAN+rVV10": 7.82, "RPBE": 5.93, "rev-vdW-DF2": 7.89}], "agreement": {"margin": 0.03, "all methods": {"on_each_member's_sign": {"agree": 5, "disagree": 0}, "on_each_pair's_order": {"agree": 9, "disagree": 0, "too_close_to_tell": 1}}, "RPBE against r²SCAN+rVV10": {"on_each_member's_sign": {"agree": 5, "disagree": 0}, "on_each_pair's_order": {"agree": 10, "disagree": 0}, "mean_difference": -1.74, "mean_absolute_difference_as_percent_of_the_mean_size": 22.1, "mean_absolute_difference_in_changes_between_members_as_percent_of_their_mean_size": 27.5}, "rev-vdW-DF2 against r²SCAN+rVV10": {"on_each_member's_sign": {"agree": 5, "disagree": 0}, "on_each_pair's_order": {"agree": 9, "disagree": 0, "too_close_to_tell": 1}, "mean_difference": -0.08, "mean_absolute_difference_as_percent_of_the_mean_size": 1.9, "mean_absolute_difference_in_changes_between_members_as_percent_of_their_mean_size": 17.2}}}, {"quantity": "the energy to take off SiF₄(g), in eV", "methods_and_checks": ["r²SCAN+rVV10. Each value is one local removal from the lowest structure that a search found, with ligands from within 5 Å. What stays behind was only relaxed, so a value is an upper bound, and can jump by several eV between members with the atom that was within reach and how well its hole heals. All the methods share those structures, so their agreement doesn't make such a jump a trend in etching. None has been checked against a measurement. RPBE and rev-vdW-DF2 are single points on the r²SCAN+rVV10 structures and lattice, and of those only rev-vdW-DF2 has dispersion. The cell keeps the untreated lattice, so a modified layer can be strained. Energies have no zero-point, thermal or spin–orbit terms, and none is a barrier."], "members": [{"member": "3.6 per nm², or 4/9 for each (1×1) cell of the unreconstructed face", "note": "Bonds cut: 2 Si–Si, 3 Co–Si and 3 Si–F. It had 1 of its 4 ligands, and took 3 from other atoms.", "r²SCAN+rVV10": 2.21, "RPBE": 0.39, "rev-vdW-DF2": 1.43}, {"member": "8.2 per nm², or 1 for each (1×1) cell of the unreconstructed face", "note": "Bonds cut: 3 Si–Si, 3 Co–Si and 3 Si–F. It had 1 of its 4 ligands, and took 3 from other atoms.", "r²SCAN+rVV10": 2.67, "RPBE": 1.58, "rev-vdW-DF2": 2.3}, {"member": "12.8 per nm², or 14/9 for each (1×1) cell of the unreconstructed face", "note": "Bonds cut: 1 Co–Si and 1 Si–F. It had 3 of its 4 ligands, and took 1 from other atoms.", "r²SCAN+rVV10": 0.7, "RPBE": -0.61, "rev-vdW-DF2": 0.5}, {"member": "16.4 per nm², or 2 for each (1×1) cell of the unreconstructed face", "note": "Bonds cut: 1 Co–Si and 2 Si–F. It had 3 of its 4 ligands, and took 1 from other atoms. Its own record lists a doubt.", "r²SCAN+rVV10": 0.95, "RPBE": -0.55, "rev-vdW-DF2": 0.65}, {"member": "24.6 per nm², or 3 for each (1×1) cell of the unreconstructed face", "note": "Bonds cut: 5 Si–F and 1 Co–Si. It had 3 of its 4 ligands, but by the net change it left 2 of those behind, and took 3 from other atoms. Its own record lists a doubt.", "r²SCAN+rVV10": 0.09, "RPBE": -2.02, "rev-vdW-DF2": -0.18}], "agreement": {"margin": 0.03, "all methods": {"on_each_member's_sign": {"agree": 2, "disagree": 3}, "on_each_pair's_order": {"agree": 10, "disagree": 0}}, "RPBE against r²SCAN+rVV10": {"on_each_member's_sign": {"agree": 2, "disagree": 3}, "on_each_pair's_order": {"agree": 10, "disagree": 0}, "mean_difference": -1.57, "mean_absolute_difference_as_percent_of_the_mean_size": 118.3, "mean_absolute_difference_in_changes_between_members_as_percent_of_their_mean_size": 38.2}, "rev-vdW-DF2 against r²SCAN+rVV10": {"on_each_member's_sign": {"agree": 4, "disagree": 1}, "on_each_pair's_order": {"agree": 10, "disagree": 0}, "mean_difference": -0.384, "mean_absolute_difference_as_percent_of_the_mean_size": 29.0, "mean_absolute_difference_in_changes_between_members_as_percent_of_their_mean_size": 18.9}}}]}